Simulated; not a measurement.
{"series": "Ru clusters on Si₀.₅Ge₀.₅(100)-(2×1), with one H on each dimer atom", "what_changes": "the number of atoms", "about": "These values are gathered from the members' own records, and the series may have further members that aren't given here. A pair of members is compared in the methods that have both. The methods disagree on it if two put it in opposite orders, each by more than any stated margin, and it's otherwise too close to tell if one is within that margin. Signs are counted likewise. A percentage is null where the mean size is within the margin. Agreement between methods doesn't show that they're right.", "quantities": [{"quantity": "energy per atom over the bulk metal, in eV", "methods_and_checks": ["Slab DFT in our DFT code, on the lowest flat and heaped clusters that a search with learned potentials and DFT found. Each semilocal method relaxed those, and any hybrid's or VASP's values are single points. A positive binding is a gain. One that breaks or much stretches a bond of the slab counts as reacted, and is used only where no other was found, or where most clusters react. A cluster is heaped if an atom sits on top of others, or stands over 1.2 Å above one and clearly further from the slab, so an upright one counts. Any other is called flat, and can be tilted, puckered or even three-dimensional. Either may be a saddle. This method missed our own marks against measurements. In r²SCAN+rVV10, dimers' binding on metals had a median error of 47% (0.09 eV; always guessing the measured median gives 34%), too strong in 6 of 14, with the right sign in 10 of 11 changes over 0.1 eV. Lone atoms' binding, nearly all on metals, had a median error of 26% (0.53 eV; always guessing the measured median gives 15%), too strong in 21 of 26, with the right sign in 48 of 62 changes over 0.1 eV. Whether the flat cluster of six is the lower gave the observed wetting in 50 of 59 pairs, and wrongly said 'wets' in 9 and 'does not wet' in 0, while guessing that metals alone are wetted gets 50. No nitride, silica or passivated face was among these. The search can miss a form's lowest cluster, and the slab, its mesh or a sheet's cell can be too small. A search of twice the effort from another seed, on 25 random pairs whose surface mostly stays intact, ended over 0.1 eV lower for 8 of 129 structures and as much higher for 1 (by at most 1.2 eV, or 11% of that one's binding against free atoms). It found 6 forms that the first hadn't, and missed 3. With a denser mesh (and a metal one layer thicker) or a wider sheet, the binding per atom of 12 clusters of four against free atoms moved by at most 0.09 eV (2%). Heaped less flat moved by at most 0.11 eV (10% of its mean size), but for one case whose new search missed the lowest heap, by 2.0 eV."], "members": [{"member": "2 atoms", "note": "The cluster that the energies use lies wholly beneath the slab's top layer, so they say nothing of how the metal binds to this surface or wets it. The surface reacts, and a lower structure may well have been missed.", "r²SCAN+rVV10": 2.12, "PBEsol": 1.88, "rev-vdW-DF2": 2.06}, {"member": "3 atoms", "note": "The surface reacts, and a lower structure may well have been missed.", "r²SCAN+rVV10": 1.57, "PBEsol": 1.4, "rev-vdW-DF2": 1.46}], "agreement": {"margin": 0.04, "all methods": {"on_each_member's_sign": {"agree": 2, "disagree": 0}, "on_each_pair's_order": {"agree": 1, "disagree": 0}}, "PBEsol against r²SCAN+rVV10": {"on_each_member's_sign": {"agree": 2, "disagree": 0}, "on_each_pair's_order": {"agree": 1, "disagree": 0}, "mean_difference": -0.205, "mean_absolute_difference_as_percent_of_the_mean_size": 11.1, "mean_absolute_difference_in_changes_between_members_as_percent_of_their_mean_size": 12.7}, "rev-vdW-DF2 against r²SCAN+rVV10": {"on_each_member's_sign": {"agree": 2, "disagree": 0}, "on_each_pair's_order": {"agree": 1, "disagree": 0}, "mean_difference": -0.085, "mean_absolute_difference_as_percent_of_the_mean_size": 4.6, "mean_absolute_difference_in_changes_between_members_as_percent_of_their_mean_size": 9.1}}}]}